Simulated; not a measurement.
{"reaction": "CuCl + HCOOH → Cu(HCOO) + HCl", "what": "Protolysis in the gas: the HCOO of HCOOH takes the place of Cl on Cu, and that leaves with its H.", "abbreviations": {"HCOO": "formate"}, "about": "One reaction of two uncharged molecules in the gas. The first is a precursor for atomic layer or chemical vapour deposition, a fragment of one or the product of its earlier exchanges, and the other a co-reactant, etchant, by-product or radical that it may meet. Such reactions run where doses overlap, and are only analogues of those on a surface. The reaction was listed by rule, so the same pair may react faster in another way, and its molecules may never have been made. Each is taken as a monomer, though some, such as BH3 and many of Al's, dimerise. Formulas show which atoms are joined, and no multiple bonds.", "method": {"program": "PySCF 2.15.1, in Gaussian basis sets with density fitting. Elements beyond Kr have scalar-relativistic core potentials, and lighter ones no relativity.", "search": "The learned potential OrbMol-v2 searched each molecule's shapes, conformers and spins. It sought the path from random guesses with the bonds half made, and by drawing the free molecules together, and followed each saddle down on both sides. Isomers of one complex are taken to interconvert freely.", "structures": "The lowest few forms of each molecule and the lowest path's saddles were relaxed in ωB97X-D3(BJ), in def2-TZVP with def2-SVP on C and H. So were that path's intermediates, and the reactants' complex and the deepest one where the potential binds them by over 34 kJ/mol, in one whole spin. That functional also gave the harmonic vibrations (by finite differences), the dipoles, the Mayer bond orders and the Hirshfeld charges, whose free atoms are spherical, spin-restricted Hartree–Fock ones.", "energies": "Single points on those structures in def2-TZVPD, with no counterpoise correction. ωB97M-V is the main method, and each molecule has the spin that is lowest in it. Open shells are unrestricted, and so is a singlet saddle, pair's complex or molecule with a partly filled d shell, where ωB97X-D3(BJ) finds that lower. Those states were tested for stability only in that functional, from which the others start. The d⁰ molecules of Cr, Ru and Os were tested too, unless a doubt says otherwise, but are taken as open shells only where all four functionals prefer that by 8 kJ/mol or more, since exact exchange favours it. Other singlet molecules are restricted and untested. r²SCAN has no exact exchange, and usually puts barriers too low. Spin–orbit coupling is left out, but for the levels of free O, OH and halogen atoms, which are from separate first-order PBE0 runs in our DFT code.", "CCSD(T)": "On restricted Hartree–Fock orbitals with a frozen core, in def2-TZVPP, plus MP2's change on going to def2-QZVPP. It isn't extrapolated to a complete basis. Transition metals' outer s and p shells, and the d shells of Ga to Br and In to I, are correlated in these valence bases with no counterpoise correction, which overbinds their saddles and complexes (by up to 26 kJ/mol, or 39%, in a few tests in MP2).", "thermal_terms": "Ideal gases at 1 bar, of rigid rotors with unscaled harmonic vibrations, each in one conformer. The entropy of modes under about 100 cm⁻¹ is damped by Grimme's formula. All the methods share these terms.", "rates": "Transition-state theory from the free reactants over each saddle, with Eckart's tunnelling. That is in series with their meeting, as hard spheres 5 Å across, and with the products' parting, by detailed balance with such a meeting (or for a single product, with its falling apart at kT/h). They're forward rates, in the limit of high pressure, with any complex in a steady state. An error of 10 kJ/mol changes one eightfold at 300 °C. The shared entropies' error can be tenfold too, and isn't in the spread."}, "known_errors": ["Against measurements on small molecules, ωB97M-V missed three of our five marks. Its reaction enthalpies are off by 7 kJ/mol on average (8%) in 27 cases with no transition metal, which passed, and by 20 (24%) in 14 with one, which missed. Its 16 rates of abstraction are off threefold on average, which passed. Its 12 other rates are off twentyfold, and their changes between like cases by 106%, which missed. The worst are its only two of transition metals: Ti(NMe2)4 with NH3 is ten million times too slow, for no known reason, and Fe(CO)4 with H2, which changes spin, 20,000 times too fast. Its 20 activation energies are off by 7 kJ/mol (42%), which missed. In that order CCSD(T), which lacks that Ti case, is off by 6%, 16%, elevenfold, eightfold and 21%. Four more cases have no calculated rate. Nearly all the rates are of silanes and germanes, and none is of Mo, W, Ru, Rh or Ir, nor of an exchange between centres, a silylation, an addition to an oxo or a transfer of O.", "In 47 random cases with a rate, most of them small, a separate search from other random starts gave one over ten times higher in 1 (2%), by 300,000 times, and over ten times lower in 2.", "DFT refines only the potential's lowest saddle for a stage, unless that fails. "], "molecules": {"CuCl": {"spin": "singlet", "reacting_bonds": ["Cu–Cl 2.08 Å, order 0.94"], "charges_e": ["Cu +0.42"], "dipole_D": 5.57, "symmetry_number": 1}, "HCOOH": {"spin": "singlet", "reacting_bonds": ["H–O 0.97 Å, order 0.95"], "dipole_D": 1.52, "symmetry_number": 1}, "Cu(HCOO)": {"spin": "singlet", "reacting_bonds": ["Cu–O 2.08 Å, order 0.40; summed over that group's 2 donor atoms, 0.78"], "charges_e": ["Cu +0.48"], "dipole_D": 3.3, "symmetry_number": 2}, "HCl": {"spin": "singlet", "reacting_bonds": ["H–Cl 1.28 Å, order 0.99"], "dipole_D": 1.26, "symmetry_number": 1}}, "reaction_enthalpy_at_298_K_kJ_mol": {"ωB97M-V": 41.7, "PW6B95-D3(BJ)": 42.0, "PBE0-D3(BJ)": 47.7, "r²SCAN-D4": 42.1, "CCSD(T)": 35.4, "range": "12.3 kJ/mol, 29% of their mean size", "signs": "agree"}, "of_which_zero_point_kJ_mol": -12.9, "reaction_entropy_at_298_K_J_mol_K": -11.6, "ωB97M-V_reaction_free_energy_at_1_bar_kJ_mol": {"100 °C": 46.0, "200 °C": 46.9, "300 °C": 47.7, "400 °C": 48.5}, "paths": [{"whole_spin": "singlet", "tries": 64, "path": "The lowest found. A lower one may exist.", "stages": [{"no_barrier": "On the potential the free products can fall together into the reactants' complex with no barrier. ωB97X-D3(BJ) single points at 27 places on that approach, from +0 to -181 kJ/mol over those molecules in their lowest spins, show none over 4 kJ/mol, though one between two of them wouldn't show, and that functional and basis tend to bind more than ωB97M-V does."}], "lowest_complexes_found": [{"what": "the reactants' complex", "enthalpy_over_the_free_reactants_at_298_K_kJ_mol": {"ωB97M-V": -116.4, "PW6B95-D3(BJ)": -115.6, "PBE0-D3(BJ)": -120.5, "r²SCAN-D4": -144.7, "range": "29.1 kJ/mol, 23% of their mean size", "signs": "agree"}, "entropy_at_298_K_J_mol_K": -141.2, "parting": ["Cu–Cl 2.08 Å, order 0.95", "H–O 0.98 Å, order 0.91"], "forming": ["Cu–O 1.94 Å, order 0.42", "H–Cl 3.48 Å, order 0.03"], "charge_on_the_first_reactants_atoms_e": -0.17}]}], "rates": {"no_saddle": "The methods enter only by the reaction's free energy, so their agreement says nothing of the rate's error.", "°C": [100, 200, 300, 400], "log10_rate_constant_cm3_per_molecule_and_s": {"ωB97M-V": [-15.8, -14.5, -13.6, -13.0], "PW6B95-D3(BJ)": [-15.8, -14.5, -13.7, -13.0], "PBE0-D3(BJ)": [-16.6, -15.2, -14.2, -13.5], "r²SCAN-D4": [-15.9, -14.5, -13.7, -13.0], "CCSD(T)": [-14.9, -13.8, -13.1, -12.5], "range": [1.7, 1.4, 1.1, 1.0]}, "ωB97M-V_log10_chance_per_collision": [-6.4, -5.2, -4.3, -3.7], "ωB97M-V_limited_at_300_°C_by": "the products' parting, so this is only a ceiling, and the need to line up can make the real rate far lower"}, "doubts": ["Some of these results are doubtful; see the notes after them."], "notes_on_the_results": {"doubts": ["At 100 °C and 1 bar a complex's free energy in ωB97M-V is 63 kJ/mol under both the free reactants' and the products'. So once collisions have cooled it the pair can be held there, and the products may come far more slowly than this rate, which counts only free reactants."]}, "run_times": ["search over shapes, conformers and spins, with the learned potential OrbMol-v2, 4 runs (2 to 5 atoms): 8 to 21 s each on 4 vCPUs (AMD EPYC).", "ωB97X-D3(BJ) relaxations and vibrations, and single points in four functionals, in PySCF, 2 runs (2 to 5 atoms): 22 to 228 s each on 16 vCPUs (AMD EPYC).", "ωB97X-D3(BJ) relaxations and vibrations, and single points in four functionals, in PySCF, 2 runs (2 to 5 atoms): 8 to 63 s each on 4 vCPUs (AMD EPYC).", "search for a reaction's path, with the learned potential OrbMol-v2 (7 atoms): 133 s on 16 vCPUs (AMD EPYC).", "ωB97X-D3(BJ) single points along a path, in PySCF (7 atoms): 270 s on 8 vCPUs (Intel Xeon).", "ωB97X-D3(BJ) relaxation of a complex, its vibrations, and single points in four functionals, in PySCF (7 atoms): 222 s on 8 vCPUs (AMD EPYC).", "CCSD(T) in a triple-zeta basis, and MP2 in that and a quadruple-zeta one, in PySCF, 3 runs (2 to 5 atoms): 4 to 59 s each on 4 vCPUs (AMD EPYC).", "CCSD(T) in a triple-zeta basis, and MP2 in that and a quadruple-zeta one, in PySCF (5 atoms): 126 s on 8 vCPUs (AMD EPYC)."]}